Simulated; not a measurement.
{"formula": "Hf4IrPd", "space_group": "P4/mcc", "property": "plasma frequency and Fermi velocity", "method": {"name": "r²SCAN", "program": "The DFT code and BoltzTraP2 26.3.1", "known_error": "In our tests on 28 metals, its plasma frequencies missed the measured ones by 13% in the median and were mostly too high, most of all in the magnets Fe and FeSn, at 1.7 and 2.6 times the measured."}, "notes": ["BoltzTraP2 interpolated the bands from 564 irreducible k-points. The sums over the Fermi surface are at 300 K, without spin–orbit coupling. The plasma frequency is Drude's, unscreened. All electrons are taken to have one mean free path λ, which isn't calculated. Correlations that make electrons heavier are left out."], "values": {"plasma_frequency_eV": 2.14, "rms_fermi_velocity_1e5_m_per_s": 1.86, "resistivity_times_mean_free_path_1e-16_ohm_m2": 21.9, "lowest_plasma_frequency_eV": 1.99, "highest_plasma_frequency_eV": 2.42, "resistivity_times_mean_free_path_along_best_axis_1e-16_ohm_m2": 19.3, "resistivity_times_mean_free_path_along_worst_axis_1e-16_ohm_m2": 23.5}, "structure": {"cell": {"a": 6.514, "c": 5.565}, "sites": [["Hf", "8m", 0.1592, 0.3298, 0], ["Ir", "2a", 0, 0, 0.25], ["Pd", "2c", 0.5, 0.5, 0.25]], "relaxed_in": "r²SCAN", "starting_structure": "a guess, made by putting other elements into a known structure and scaling its cell"}, "ground_state": {"method": "r²SCAN", "program": "dft", "energy_above_hull_meV_per_atom": 71, "magnetic_order": "none"}, "notes_on_the_results": {"notes": ["The plasma frequency is 1.99 eV in the ab plane and 2.42 along c, with a root mean square of 2.14. On their own k-mesh, these sums have 1.00 states per eV and atom at the Fermi level.", "The resistivity times λ is 23.5 × 10⁻¹⁶ Ω m² in the ab plane and 19.3 along c, with a harmonic mean of 21.9."]}, "run_times": {"this_property": ["r²SCAN single point with band energies (12 atoms, 180 k-points, bands at 42 k-points): 37 s on 4 vCPUs (Intel Xeon).", "r²SCAN single point with band energies, 6 runs (12 atoms, 180 k-points): from 17 s (bands at 96 k-points) to 87 s (bands at 564 k-points) on 16 vCPUs (Intel Xeon), summing to 4.2 min.", "BoltzTraP2, band interpolation and Boltzmann transport, 4 runs (12 atoms): from 3 s (11 bands, 42 irreducible k-points) to 7 s (12 bands, 564 irreducible k-points) on 4 vCPUs, summing to 18 s.", "Together these used 71 vCPU-minutes."]}}